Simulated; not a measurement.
{"material": "amorphous As₄₀Si₇Se₃₂.₃Te₂₀.₇", "family": "chalcogenide glasses", "design": {"Ge": 0, "As": 40, "Sb": 0, "Si": 7, "Ga": 0, "chalcogens": {"Se": 61, "Te": 39}}, "nominal_atomic_percent": {"As": 40, "Si": 7, "Se": 32.33, "Te": 20.67}, "method": "One small cell of this glass, which a learned potential quenched from the melt. r²SCAN-D3 in the DFT code relaxed the atoms without spin, in a cell whose volume the potential had set, and HSE06 was run on the result. A gap lies between a cell's highest filled and lowest empty levels at Γ. The gap without tail states leaves about four orbitals per hundred atoms out of each band. The formation energy is from the elements' crystals, with no correction. The quench is many orders of magnitude faster than any real melt's, and the glass has no hydrogen or pores, so a deposited film may be denser or lighter. This composition may crystallise or unmix when it is really melted. In tests r²SCAN-D3 lowered the potential's resting cells by 20 to 75 meV/atom, so the potential's structures are approximate.", "check_against_measurements": "None of these values has been checked against measurements.", "atoms_in_the_cell": {"As": 32, "Se": 26, "Si": 6, "Te": 16}, "shows_crystalline_order": false, "formation_energy_ev_per_atom": -0.032, "r2scan_gap_ev": 0.949, "r2scan_gap_without_tail_states_ev": 1.479, "hse06_gap_ev": 1.315, "hse06_gap_without_tail_states_ev": 1.89, "relaxation": {"converged": true, "steps": 32, "energy_change_ev": -2.129, "largest_force_left_ev_per_angstrom": 0.036}, "structure_from_the_learned_potential": {"cubic_cell_side_angstrom": 13.589, "positions_angstrom": {"As": [[2.492, 8.04, 10.802], [3.311, 13.25, 3.355], [0.319, 13.002, 11.976], [6.96, 11.531, 12.159], [3.816, 1.512, 4.954], [13.351, 10.173, 3.526], [0.978, 4.575, 5.76], [13.171, 5.346, 10.622], [5.488, 6.299, 6.192], [7.294, 13.115, 10.256], [7.686, 6.858, 2.377], [11.566, 2.813, 1.932], [2.201, 8.45, 1.01], [12.251, 5.214, 4.955], [6.239, 7.325, 12.913], [5.2, 6.36, 2.197], [7.786, 5.901, 8.952], [10.051, 10.46, 11.184], [12.096, 2.799, 4.372], [9.575, 4.515, 10.124], [8.193, 10.459, 3.65], [12.917, 6.125, 2.719], [10.238, 9.326, 4.566], [4.369, 7.597, 9.214], [7.691, 7.239, 5.463], [11.573, 5.136, 8.698], [2.894, 5.715, 11.569], [2.376, 7.745, 5.966], [4.674, 4.971, 4.259], [2.326, 5.804, 4.102], [1.185, 6.275, 7.569], [8.884, 1.135, 11.293]], "Se": [[5.335, 5.59, 11.509], [1.663, 1.892, 10.504], [3.622, 9.241, 7.591], [0.359, 2.806, 1.517], [5.335, 12.896, 13.334], [12.86, 11.173, 13.183], [4.251, 0.062, 8.544], [8.083, 5.989, 0.164], [9.067, 11.909, 13.184], [11.974, 0.026, 10.246], [11.535, 11.35, 4.566], [9.14, 7.188, 7.438], [5.183, 2.43, 1.698], [2.122, 13.406, 0.208], [8.979, 2.396, 9.2], [11.16, 5.148, 1.437], [0.958, 0.154, 7.198], [12.525, 2.98, 8.083], [6.834, 9.493, 5.406], [0.922, 13.443, 3.716], [7.674, 9.182, 1.666], [6.153, 0.922, 5.098], [8.201, 0.597, 1.855], [1.633, 11.727, 10.368], [12.257, 3.436, 11.819], [7.09, 2.478, 12.221]], "Si": [[3.138, 13.492, 6.575], [12.966, 2.048, 10.145], [6.862, 1.933, 3.162], [2.058, 0.044, 9.198], [6.536, 1.131, 0.376], [0.474, 0.514, 1.585]], "Te": [[4.088, 8.647, 2.857], [6.59, 4.215, 7.343], [3.704, 9.41, 12.649], [11.81, 13.05, 0.991], [6.261, 9.555, 9.374], [8.241, 3.946, 3.846], [3.178, 4.974, 8.551], [3.564, 11.401, 5.251], [9.098, 11.662, 9.058], [11.599, 8.483, 2.362], [0.022, 8.864, 5.816], [2.207, 5.849, 0.578], [11.952, 7.242, 11.958], [8.109, 8.379, 11.095], [12.011, 8.932, 9.848], [9.768, 2.239, 5.376]]}}, "structure_relaxed_by_dft": {"cubic_cell_side_angstrom": 13.589, "positions_angstrom": {"As": [[2.388, 7.498, 10.634], [3.291, 12.983, 3.194], [0.276, 13.119, 11.782], [7.014, 12.072, 11.623], [3.479, 1.503, 4.546], [13.181, 9.876, 3.853], [1.382, 4.51, 5.547], [13.186, 5.294, 10.818], [5.609, 6.131, 6.291], [8.104, 13.305, 9.79], [7.895, 7.015, 2.305], [11.773, 2.692, 2.019], [2.044, 8.167, 1.183], [12.679, 5.169, 4.855], [6.102, 6.988, 12.918], [5.402, 6.455, 2.167], [7.656, 5.963, 9.012], [10.165, 10.415, 11.942], [12.144, 2.789, 4.444], [9.563, 4.842, 10.252], [7.915, 10.515, 3.798], [13.025, 6.254, 2.652], [10.002, 9.573, 4.788], [4.26, 7.849, 9.03], [7.731, 7.173, 5.498], [11.616, 5.557, 8.91], [3.018, 5.186, 11.216], [2.269, 8.131, 6.191], [4.888, 5.036, 4.173], [2.648, 6.091, 4.138], [1.345, 6.097, 7.49], [9.566, 1.21, 11.158]], "Se": [[5.424, 5.063, 11.616], [1.512, 1.808, 10.517], [2.956, 9.583, 8.003], [0.537, 2.434, 1.533], [5.27, 13.466, 12.566], [12.435, 11.124, 12.733], [4.201, 0.277, 8.365], [8.262, 6.086, 0.101], [8.806, 12.086, 13.192], [11.942, 0.17, 9.589], [11.492, 11.462, 4.529], [8.96, 7.384, 7.521], [5.193, 2.665, 1.437], [1.921, 12.838, 0.073], [9.131, 2.717, 9.285], [11.489, 4.995, 1.36], [0.917, 0.149, 7.107], [12.518, 3.49, 8.058], [6.541, 9.287, 5.322], [0.883, 12.93, 3.553], [7.814, 9.368, 1.682], [5.826, 1.458, 5.13], [7.421, 0.054, 2.053], [1.681, 11.794, 10.297], [12.183, 3.298, 11.783], [8.012, 2.523, 12.69]], "Si": [[3.09, 13.588, 6.377], [12.854, 2.144, 9.916], [6.64, 1.934, 3.06], [2.039, 0.084, 9.081], [6.583, 1.228, 0.235], [0.393, 0.135, 1.464]], "Te": [[4.183, 8.737, 2.64], [6.833, 4.065, 7.347], [3.432, 8.816, 12.629], [11.642, 13.228, 0.733], [5.639, 9.831, 10.021], [8.383, 3.759, 3.131], [3.164, 4.57, 8.627], [3.731, 11.422, 5.264], [9.625, 11.196, 9.509], [11.16, 8.502, 2.671], [13.291, 8.585, 6.159], [2.083, 5.507, 1.558], [12.323, 7.133, 12.464], [7.63, 8.406, 11.298], [12.517, 9.037, 10.483], [9.708, 3.119, 5.453]]}}, "run_times": ["a learned potential's quench at 0.5 K/ps in LAMMPS, 4 melts to a run, 4 runs (399 to 401 atoms): 6,733 to 7,931 s each on 4 vCPUs (AMD EPYC).", "a learned potential's quench of 6 small cells in LAMMPS (81 atoms): 302 s on 4 vCPUs (AMD EPYC).", "r²SCAN-D3 relaxation, 6 runs (79 to 81 atoms): 225 to 524 s each on 16 vCPUs (AMD EPYC).", "r²SCAN-D3 single point, 6 runs (79 to 81 atoms): 11 to 47 s each on 16 vCPUs (AMD EPYC, Intel Xeon).", "HSE06 single point, 6 runs (79 to 81 atoms): 36 to 51 s each on 16 vCPUs (AMD EPYC, Intel Xeon)."]}